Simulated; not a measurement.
{"material": "Pm-3m PbTiO₃(100) on Cmce Bi₂TeO₆(010)", "family": "junctions of semiconductors and insulators", "design": {"substrate": "Bi2TeO6", "film": "PbTiO3 Pm-3m", "fit": 1}, "method": "One abrupt interface between two stoichiometric slabs in vacuum, at 0 K, with the film strained to the substrate. Indices are on the axes of each space group's standard setting. Each crystal was relaxed beforehand in r²SCAN+rVV10 in VASP. The learned potential PET-MAD ranked its faces and endings, and with D3 chose the arrangement, and but for magnetic metals and some other magnets set the film's thinning and inner displacements and each slab's far face, which DFT holds as they are. r²SCAN+rVV10 in our DFT code (PAW, 480 eV, dipole correction) relaxed up to 6 Å on each side of the interface, and the same atoms of each slab alone, for up to three pairs of endings. The values are those of the pair with the highest work of separation less the cost of its two cuts, which is the potential's less what the bare slabs gain in DFT. Band edges are those of the unstrained bulk crystals in HSE06, plus any spin–orbit shift from r²SCAN in VASP, lined up by the atoms' potentials in each slab's middle, and followed to the interface along any field there.", "check_against_measurements": {"summary": "The valence offsets were compared with published measurements on 103 pairs, whatever face was measured, and the conduction offsets on 40, many of them derived from measured gaps. They were 0.91 and 0.93 eV off (root mean square). Half of the valence offsets were within 0.38 eV, but 19 missed by over 1 eV, and the worst by 3.9 eV. Sorted afterwards, those with a face that is said to be made neutral by a partly filled plane, or with a warning of a field, did no better than predicting no change, and those with a gap of over 6 eV were about 1.2 eV off. The work and the dipole are unchecked. About a fifth of the library was added after this comparison: most of its magnets, ordered alloys and semimetals, every crystal of over 24 atoms, and those with Pr, Nd or a noble gas.", "properties": {"valence offset": {"bar": "missed, with a mean error in a change of 0.92 eV, against a bar of 0.35 and 1.76 for predicting no change", "least_change_taken_as_resolved": "0.95 eV"}, "conduction offset": {"bar": "missed, with a mean error in a change of 0.70 eV, against a bar of 0.35 and 1.42 for predicting no change", "least_change_taken_as_resolved": "0.95 eV"}}}, "known_limit": "Our DFT code often warns that a k-mesh, which is shifted off Γ, lacks the crystal's symmetry. For 107 bulk crystals with that warning, the HSE06 gaps were within 0.1 eV of VASP's. Its effect on the slabs is untested.", "warnings": ["Nothing tests how far the two crystals would react in time, or whether this interface could be grown. Other faces, endings or oxygen contents can give very different values."], "caution": "Some of these results are doubtful; see the notes after them.", "substrate": {"formula": "Bi2TeO6", "space_group": "Cmce", "lattice_lengths_A": [5.362, 16.491, 5.373], "face": "(010)", "cells_in_the_ending": 1, "outer_planes_before_relaxing": "O₂, Bi₂ at 1.3 Å, O₂ at 2.3 Å (the cut goes through a plane of O₄, and leaves it partly filled, with O₂)", "on_the_relaxed_bare_face": "each element's outermost atom lies at a depth of 0.0 Å for O, 1.0 Å for Bi and 4.1 Å for Te", "hse06_gap_eV": 2.97, "r2scan_rvv10_gap_without_spin_orbit_coupling_eV": 2.15, "spin_orbit_coupling_included": true, "bare_ionisation_energy_eV": 8.22, "bare_electron_affinity_eV": 5.25}, "film": {"formula": "PbTiO3", "space_group": "Pm-3m", "lattice_lengths_A": [3.93, 3.93, 3.93], "face": "(100)", "cells_in_the_ending": 1, "outer_planes_before_relaxing": "TiO₂, PbO at 2.0 Å", "on_the_relaxed_bare_face": "each element's outermost atom lies at a depth of 0.0 Å for O, 0.2 Å for Ti and 1.9 Å for Pb", "note": "The lattice lengths are the unstrained crystal's, and the bare levels the strained film's.", "hse06_gap_eV": 2.71, "r2scan_rvv10_gap_without_spin_orbit_coupling_eV": 1.91, "spin_orbit_coupling_included": true, "bare_ionisation_energy_eV": 6.5, "bare_electron_affinity_eV": 3.79}, "fit": "2 cells of PbTiO₃(100) on 1 of Bi₂TeO₆(010), with [01-1] along [100], in 28.8 Å² and 104 atoms; the film is strained by −3.3% and −3.5% in the plane and +3.1% along its normal", "values": {"valence_offset_eV": 1.02, "conduction_offset_eV": 0.76, "work_of_separation_J_per_m2": 1.67, "shortest_distance_across_A": 1.99, "interface_dipole_eV": -0.7, "alignment": "staggered (type II), with the lower conduction edge in Bi₂TeO₆ and the higher valence edge in PbTiO₃"}, "standard_errors": {}, "definitions": {"valence_offset_eV": "The film's valence edge less the substrate's.", "conduction_offset_eV": "The film's conduction edge less the substrate's.", "work_of_separation_J_per_m2": "The energy to part the interface into two relaxed slabs, with the film still strained.", "shortest_distance_across_A": "The shortest distance between an atom of the substrate and one of the film.", "interface_dipole_eV": "How far joining raises the film's levels against the substrate's, from where a common vacuum level puts them."}, "search": ["the learned potential PET-MAD, with D3's dispersion, relaxed 32 placings of 2 pairs of endings, and has a work of separation of 1.70 J/m² for this one", "Bi₂TeO₆ ends, before relaxing and in one cell of its face, in O₂, Bi₂ at 1.3 Å, O₂ at 2.3 Å (the cut goes through a plane of O₄, and leaves it partly filled, with O₂)", "PbTiO₃ ends, before relaxing and in one cell of its face, in TiO₂, PbO at 2.0 Å"], "other_endings": ["in the same DFT with PbTiO₃ ending in PbO, TiO₂ at 2.0 Å, which ranks 0.95 J/m² behind: valence offset +2.13 eV, conduction offset +1.87 eV, dipole −0.96 eV and work of separation 0.62 J/m², with a bare ionisation energy of 5.13 eV for PbTiO₃ and Pb–O nearest across (its joined cell's furthest atom, of O, moved 0.46 Å; less sure, for a field in a slab and next to no gap in the joined cell)"], "bonding": "shortest distance across 1.99 Å (Ti–O, the film's atom first); contacts within 1.17 times their covalent radii and 0.7 Å of both atoms' shortest: Ti–O 6.9 per nm² at 1.99–2.05 Å, O–Bi 3.5 per nm² at 2.24 Å", "structure": {"cell_A": [[5.362, 0.0, 0.0], [0.0, 5.373, 0.0], [0.0, 0.0, 60.48]], "symbols": "O O Bi Bi O O O O Te Te O O O O Bi Bi O O O O Bi Bi O O O O Te Te O O O O Bi Bi O O O O Bi Bi O O O O Te Te O O O O Bi Bi O O Pb O Ti O O Pb O Ti O O Pb O Ti O O Pb O Ti O O Pb O Ti O O Pb O Ti O O Pb O Ti O O Pb O Ti O O Pb O Ti O O Pb O Ti O O", "substrate_atoms": 54, "positions_from_the_learned_potential_A": [[3.95, 1.72, 7.92], [1.27, 0.97, 7.92], [2.91, 0.31, 8.97], [0.22, 2.38, 8.98], [2.53, 2.12, 10.24], [5.21, 0.56, 10.24], [4.23, 3.77, 11.56], [1.54, 4.29, 11.56], [2.64, 2.68, 12.05], [5.32, 0.0, 12.05], [1.06, 1.59, 12.51], [3.74, 1.1, 12.52], [2.68, 3.08, 13.89], [5.36, 4.98, 13.89], [2.68, 5.32, 14.9], [5.36, 2.74, 14.9], [1.34, 4.03, 16.17], [4.02, 4.03, 16.17], [1.34, 1.34, 16.21], [4.02, 1.34, 16.21], [0.0, 0.05, 17.48], [2.68, 2.63, 17.48], [5.36, 2.29, 18.49], [2.68, 0.39, 18.49], [1.34, 4.03, 19.87], [4.02, 4.03, 19.87], [5.36, 2.69, 20.31], [2.68, 0.0, 20.31], [4.02, 1.34, 20.75], [1.34, 1.34, 20.75], [5.36, 3.08, 22.13], [2.68, 4.98, 22.13], [5.36, 5.32, 23.15], [2.68, 2.74, 23.15], [4.02, 4.03, 24.42], [1.34, 4.03, 24.42], [4.02, 1.34, 24.45], [1.34, 1.34, 24.45], [2.68, 0.05, 25.72], [0.0, 2.63, 25.72], [2.68, 2.29, 26.74], [5.36, 0.39, 26.74], [4.3, 3.79, 28.11], [1.61, 4.27, 28.1], [2.71, 2.7, 28.57], [0.03, 5.36, 28.56], [1.14, 1.58, 29.12], [3.85, 1.11, 29.12], [2.86, 3.32, 30.36], [0.19, 4.72, 30.36], [2.17, 5.21, 31.92], [4.89, 2.91, 31.42], [1.4, 3.33, 32.55], [4.1, 4.56, 32.53], [4.43, 2.76, 52.56], [4.09, 5.13, 52.54], [4.22, 5.25, 50.62], [0.11, 1.17, 50.56], [2.73, 1.08, 50.62], [4.28, 2.57, 48.52], [4.11, 5.17, 48.54], [4.16, 5.2, 46.53], [0.14, 1.17, 46.53], [2.82, 1.17, 46.53], [4.16, 2.51, 44.5], [4.16, 5.2, 44.5], [4.16, 5.2, 42.48], [0.14, 1.17, 42.48], [2.82, 1.17, 42.48], [4.16, 2.51, 40.45], [4.16, 5.2, 40.45], [4.21, 5.23, 38.44], [5.33, 1.33, 38.54], [2.64, 0.99, 38.54], [4.29, 2.56, 36.38], [4.09, 0.05, 36.41], [4.28, 5.22, 34.43], [5.25, 1.36, 34.14], [2.52, 0.91, 33.94], [1.75, 0.07, 52.56], [1.41, 2.45, 52.54], [1.54, 2.57, 50.62], [2.79, 3.86, 50.56], [0.04, 3.77, 50.62], [1.6, 5.26, 48.52], [1.43, 2.49, 48.54], [1.48, 2.51, 46.53], [2.82, 3.86, 46.53], [0.14, 3.86, 46.53], [1.48, 5.2, 44.5], [1.48, 2.51, 44.5], [1.48, 2.51, 42.48], [2.82, 3.86, 42.48], [0.14, 3.86, 42.48], [1.48, 5.2, 40.45], [1.48, 2.51, 40.45], [1.53, 2.49, 38.4], [2.95, 3.71, 38.41], [0.27, 4.0, 38.39], [1.61, 5.19, 36.4], [1.47, 2.29, 36.42], [1.55, 2.56, 34.36], [2.9, 3.69, 34.7], [0.21, 3.98, 34.74]], "relaxed_positions_A": [[3.95, 1.72, 7.92], [1.27, 0.97, 7.92], [2.91, 0.31, 8.97], [0.22, 2.38, 8.98], [2.53, 2.12, 10.24], [5.21, 0.56, 10.24], [4.23, 3.77, 11.56], [1.54, 4.29, 11.56], [2.64, 2.68, 12.05], [5.32, 0.0, 12.05], [1.06, 1.59, 12.51], [3.74, 1.1, 12.52], [2.68, 3.08, 13.89], [5.36, 4.98, 13.89], [2.68, 5.32, 14.9], [5.36, 2.74, 14.9], [1.34, 4.03, 16.17], [4.02, 4.03, 16.17], [1.34, 1.34, 16.21], [4.02, 1.34, 16.21], [0.0, 0.05, 17.48], [2.68, 2.63, 17.48], [5.36, 2.29, 18.49], [2.68, 0.39, 18.49], [1.34, 4.03, 19.87], [4.02, 4.03, 19.87], [5.36, 2.69, 20.31], [2.68, 0.0, 20.31], [4.02, 1.34, 20.75], [1.34, 1.34, 20.75], [5.36, 3.08, 22.13], [2.68, 4.98, 22.13], [5.36, 5.32, 23.15], [2.68, 2.74, 23.15], [4.02, 4.03, 24.42], [1.34, 4.03, 24.42], [4.02, 1.34, 24.45], [1.34, 1.34, 24.45], [2.68, 0.05, 25.72], [0.0, 2.63, 25.72], [2.68, 2.29, 26.74], [5.36, 0.39, 26.74], [4.28, 3.81, 28.08], [1.58, 4.24, 28.07], [2.71, 2.7, 28.56], [0.03, 5.35, 28.55], [1.15, 1.56, 29.08], [3.86, 1.11, 29.07], [2.83, 3.3, 30.32], [0.18, 4.74, 30.33], [2.11, 5.36, 31.97], [4.83, 3.0, 31.48], [1.37, 3.44, 32.52], [4.06, 4.7, 32.48], [4.42, 2.88, 52.56], [4.08, 5.26, 52.53], [4.21, 5.38, 50.61], [0.09, 1.29, 50.55], [2.71, 1.21, 50.62], [4.27, 2.7, 48.51], [4.1, 5.3, 48.53], [4.15, 5.33, 46.52], [0.13, 1.3, 46.52], [2.81, 1.3, 46.52], [4.15, 2.64, 44.5], [4.15, 5.33, 44.5], [4.15, 5.33, 42.47], [0.13, 1.3, 42.47], [2.81, 1.3, 42.47], [4.15, 2.64, 40.45], [4.15, 5.33, 40.45], [4.18, 5.36, 38.46], [5.3, 1.48, 38.51], [2.62, 1.11, 38.51], [4.25, 2.69, 36.39], [4.09, 0.2, 36.37], [4.25, 5.35, 34.42], [5.24, 1.48, 34.05], [2.51, 1.03, 33.92], [1.74, 0.19, 52.56], [1.4, 2.57, 52.53], [1.53, 2.69, 50.61], [2.78, 3.98, 50.55], [0.03, 3.89, 50.62], [1.59, 5.39, 48.51], [1.42, 2.61, 48.53], [1.47, 2.64, 46.52], [2.81, 3.98, 46.52], [0.13, 3.98, 46.52], [1.47, 5.33, 44.5], [1.47, 2.64, 44.5], [1.47, 2.64, 42.47], [2.81, 3.98, 42.47], [0.13, 3.98, 42.47], [1.47, 5.33, 40.45], [1.47, 2.64, 40.45], [1.51, 2.62, 38.41], [2.95, 3.83, 38.37], [0.27, 4.14, 38.35], [1.58, 5.32, 36.4], [1.45, 2.41, 36.39], [1.51, 2.7, 34.37], [2.89, 3.81, 34.67], [0.2, 4.11, 34.7]], "largest_force_eV_per_A": 0.068}, "notes_on_the_results": {"warnings": ["Bi₂TeO₆'s bare levels, and so the dipole, are those of its partly filled plane, and may be far from a real surface's. So may the line-up, where the crystals hardly bond.", "In the slab of PbTiO₃, the elements' potentials have shifted from the bulk's by amounts that differ by 0.39 eV, and their mean places its edges."]}, "run_times": ["structure search with the learned potential PET-MAD and D3 (104 atoms): 400 s on 16 vCPUs (AMD EPYC).", "r²SCAN+rVV10 potentials and edges of a bulk crystal in our DFT code, 2 runs (5 to 18 atoms): 7 to 8 s each on 16 vCPUs (AMD EPYC).", "HSE06 band edges of a bulk crystal in our DFT code, 2 runs (5 to 18 atoms): 5 to 26 s each on 16 vCPUs (AMD EPYC, Intel Xeon).", "r²SCAN+rVV10 relaxation of a slab in our DFT code, 5 runs (50 to 104 atoms): 68 to 1,328 s each on 16 vCPUs (AMD EPYC, Intel Xeon).", "r²SCAN+rVV10 single point of a slab in our DFT code, 5 runs (50 to 104 atoms): 27 to 120 s each on 16 vCPUs (AMD EPYC)."]}